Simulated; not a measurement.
{"formula": "K8TiP4", "space_group": "Fd-3m", "property": "band gap", "method": {"name": "HSE06, without phonons or spin–orbit coupling, but for the values that name the coupling", "program": "dft", "known_error": "In our tests on 150 semiconductors to which it gave 1 to 4 eV, HSE06 missed the measured gap by 0.3 eV on average, and was up to about 1 eV too narrow in ionic ones."}, "structure": {"origin_choice": 2, "cell": {"a": 14.887}, "sites": [["K", "16c", 0, 0, 0], ["K", "48f", 0.4023, 0.125, 0.125], ["Ti", "8a", 0.125, 0.125, 0.125], ["P", "32e", 0.2208, 0.2208, 0.2208]], "relaxed_in": "r²SCAN+rVV10", "starting_structure": "a guess, made by putting other elements into another crystal's structure, and relaxing or resizing it with learned potentials"}, "values": {"band_gap_eV": 1.26, "gap_type": "direct", "valence_top_at": "Γ", "conduction_bottom_at": "Γ", "least_direct_gap_eV": 1.26, "band_gap_with_spin_orbit_eV": 1.25}, "ground_state": {"method": "r²SCAN+rVV10", "program": "dft", "energy_above_hull_meV_per_atom": 0, "band_gap_eV": 0.81, "magnetic_order": "none"}, "notes_on_the_results": {"notes": ["The gap with spin–orbit coupling is HSE06's, less the 0.01 eV that the coupling takes from the gap in r²SCAN on this structure."]}, "run_times": {"this_property": ["HSE06 single point with band energies (26 atoms, 3×3×3 k-mesh, bands at 3 k-points): 47 s on 32 vCPUs (Intel Xeon).", "r²SCAN single point, 2 runs (26 atoms): 19 s (16 k-points) and 42 s (4×4×4 k-mesh) on 4 vCPUs (Intel Xeon).", "r²SCAN single point with band energies (26 atoms, 3×3×3 k-mesh, bands at 22 k-points): 20 s on 16 vCPUs (Intel Xeon).", "r²SCAN single point with band energies (26 atoms, 3×3×3 k-mesh, bands at 2 k-points): 23 s on 4 vCPUs (Intel Xeon).", "r²SCAN+SOC single point with band energies (26 atoms, 3×3×3 k-mesh, with a search for the band edges over many further k-points): 13 s on 16 vCPUs (AMD EPYC).", "Together these used 39 vCPU-minutes.", "Of these, the runs added for a study of the band edges with spin–orbit coupling (methods run: r²SCAN, r²SCAN+SOC) used 14 vCPU-minutes.", "A calculation may also rest on runs that weren't added for it."]}}